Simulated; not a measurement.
{"property": "nucleation of a metal on a surface: a small cluster", "metal": "W", "atoms": 3, "substrate": "W(110), with half a layer of O in threefold hollows (2×1)", "series": ["W clusters on W(110), with half a layer of O in threefold hollows (2×1), by the number of atoms", "Clusters of 3 atoms on W(110), with half a layer of O in threefold hollows (2×1), by the metal", "Clusters of 3 W atoms, by the substrate"], "slab": "The slab was cut from the bulk crystal, with 4 atomic layers. The lowest 2 are held at the bulk's places. Its cell has 72 atoms.", "method": "Plane-wave PAW DFT, with a dipole correction, a 3×3 k-mesh and 0.15 eV of Gaussian smearing, from which the energies are extrapolated to none. r²SCAN+rVV10 (cutoff 570 eV) chose the structures. RPBE (510 eV) and PBEsol (510 eV) relaxed those again wherever they give a value, with no wider search. All are on r²SCAN+rVV10's lattice. In the DFT code each final energy had a search for lower electronic states with collinear spins, which doesn't try every magnetic order. There is no spin–orbit, zero-point or thermal term, and no vibrations were calculated. The free atom is in each method's lowest state, which needn't be the real atom's.", "search": "The learned potentials PET-MAD-S v1.6.0 and PET-OMat-S v1.0.0 (with D3) and a third one relaxed 594 random, grown and altered starts, some of them as deep as the lone adatom, and any that split or came within 4.3 Å of its periodic image was dropped. r²SCAN+rVV10 at 450 eV on a 2×2 k-mesh shifted off Γ began to relax 12 of their low structures, and went on with 4, of which 2 had the full settings. A potential also chose some of the relaxations' steps, but every structure here ends on DFT's own forces (at most 0.06 eV/Å, or 0.08 in the other relaxed methods). The lone adatom was relaxed from a structure that another search had found.", "definitions": "On the learned potentials most of this metal's clusters break bonds of this surface, so flat and heaped ones aren't compared. The energies are of the lowest structure that was met by relaxing clusters onto the surface, and include any reaction, so the binding against free atoms is only a lower bound. A positive binding is a gain.", "known_errors": "This method missed our own marks against measurements. In r²SCAN+rVV10, dimers' binding on metals had a median error of 47% (0.09 eV; always guessing the measured median gives 34%), too strong in 6 of 14, with the right sign in 10 of 11 changes over 0.1 eV. Lone atoms' binding, nearly all on metals, had a median error of 26% (0.53 eV; always guessing the measured median gives 15%), too strong in 21 of 26, with the right sign in 48 of 62 changes over 0.1 eV. Whether the flat cluster of six is the lower gave the observed wetting in 50 of 59 pairs, and wrongly said 'wets' in 9 and 'does not wet' in 0, while guessing that metals alone are wetted gets 50. No nitride, silica or passivated face was among these. A search of twice the effort from another seed, on 5 random pairs of this sort, ended over 0.1 eV lower for 3 of 10 structures and as much higher for 1 (by at most 0.6 eV, or 4% of that one's binding against free atoms).", "doubts": ["Some of these results are doubtful; see the notes after them."], "energies_eV": {"binding per atom, against lone adatoms": {"r²SCAN+rVV10": 1.34, "RPBE": 1.16, "PBEsol": 1.26}, "energy per atom over the bulk metal": {"r²SCAN+rVV10": 1.0, "RPBE": 0.63, "PBEsol": 0.99}, "binding per atom, against free atoms": {"r²SCAN+rVV10": 7.36, "RPBE": 7.03, "PBEsol": 8.16}}, "agreement_on_the_sign": {"binding per atom, against lone adatoms": "all 3 methods agree"}, "structures_in_r²SCAN+rVV10": {"surface_cell_ang": [[10.95, 0.0], [-3.65, 10.32]], "lowest": {"shape": "a line", "distances_between_neighbours_ang": [2.91, 2.93], "each_atom's_nearest_in_the_slab_ang": ["O 1.92, O 1.93", "O 1.83, O 1.87", "O 1.83, O 1.88"], "heights_over_the_clean_slab's_highest_atom_but_H_ang": [0.9, 0.86, 0.87], "slab_bonds_parted": {"O–W": 10}, "largest_move_of_a_slab_atom_but_H_ang": 2.35, "bader_charge_e": 3.09, "atoms'_Hirshfeld_moments_muB": [0.0, 0.0, 0.0], "moment_of_the_cell_muB": 0.0, "work_function_eV": 5.05, "binding_within_the_cluster_lifted_off_and_frozen_eV": 3.34, "binding_of_that_frozen_cluster_to_the_slab_eV": 18.73, "distance_to_its_periodic_image_ang": 5.1, "atoms_from_its_middle_ang": ["W 0.00 0.00 0.02", "W -1.11 2.70 -0.02", "W 1.11 -2.70 0.00"], "nearest_slab_atoms_ang": ["O -2.61 3.74 0.05", "O 2.61 -3.75 0.08", "O -0.34 1.49 1.19", "O 0.32 -1.49 1.20", "W -1.81 1.25 -2.05", "W 1.84 -1.23 -2.02", "W -0.92 -1.31 -2.05", "W 0.95 1.33 -2.03", "W 0.04 3.90 -2.08", "W -0.01 -3.88 -2.09", "W 2.80 -3.84 -1.92", "W -2.77 3.88 -1.97"]}}, "lone_adatom": {"binding_against_the_free_atom_eV": {"r²SCAN+rVV10": 6.02, "RPBE": 5.87, "PBEsol": 6.89}, "in_r²SCAN+rVV10": {"each_atom's_nearest_in_the_slab_ang": ["O 1.86, O 1.91"], "heights_over_the_clean_slab's_highest_atom_but_H_ang": [0.71], "slab_bonds_parted": {"O–W": 4}, "largest_move_of_a_slab_atom_but_H_ang": 1.81, "bader_charge_e": 0.99, "atoms'_Hirshfeld_moments_muB": [0.0], "moment_of_the_cell_muB": 0.0, "work_function_eV": 5.1}}, "free_atom's_unpaired_electrons": {"r²SCAN+rVV10": 6.0, "RPBE": 6.0, "PBEsol": 6.0}, "bulk_metal_cohesive_energy_eV": {"r²SCAN+rVV10": 8.35, "RPBE": 7.66, "PBEsol": 9.14}, "clean_slab_in_r²SCAN+rVV10": {"work_function_eV": 5.13}, "other_runs": "Those of the lone adatom, the clean slab and the other references are in this pair's record of two atoms, and each smaller cluster's in its own.", "notes_on_the_results": {"doubts": ["On the learned potentials, bonds of the slab parted under 87% of the clusters of four that were let down on it. Such structures are many, so a lower one may well have been missed, for the lone adatom too."]}, "run_times": ["relaxations with a learned potential, and not DFT, 2 runs (75 atoms): 12 to 19 s each on one shared H100.", "search for a cluster's structures on the learned potential PET-MAD-S v1.6.0 (75 atoms): 688 s on 8 vCPUs (AMD EPYC).", "search for a cluster's structures on the learned potential PET-OMat-S v1.0.0 (75 atoms): 977 s on 8 vCPUs (AMD EPYC).", "r²SCAN+rVV10 points of a first look at a cluster, in the DFT code, 2 runs (75 atoms): 329 to 547 s each on 8 vCPUs (AMD EPYC, AMD EPYC 9755).", "r²SCAN+rVV10 points of a first look at a cluster (first steps chosen on PET-MAD-S v1.6.0, corrected to them), in the DFT code, 5 runs (75 atoms): 346 to 421 s each on 8 vCPUs (AMD EPYC 9755, Intel Xeon).", "r²SCAN+rVV10 points of a first look at a cluster (first steps chosen on PET-OMat-S v1.0.0, corrected to them), in the DFT code (75 atoms): 1,066 s on 8 vCPUs (Intel Xeon).", "r²SCAN+rVV10 points that relax a cluster (first steps chosen on PET-MAD-S v1.6.0, corrected to them), in the DFT code, 3 runs (75 atoms): 159 to 175 s each on 8 vCPUs (Intel Xeon).", "r²SCAN+rVV10 points that relax a cluster, with the search for lower states (first steps chosen on PET-MAD-S v1.6.0, corrected to them), in the DFT code (75 atoms): 1,077 s on 16 vCPUs (AMD EPYC).", "search for a cluster's structures at the lone adatom's depth, on the learned potential PET-MAD-S v1.6.0 (75 atoms): 144 s on 16 vCPUs (Intel Xeon).", "search for a cluster's structures at the lone adatom's depth, on the learned potential PET-OMat-S v1.0.0 (75 atoms): 116 s on 16 vCPUs (AMD EPYC).", "r²SCAN+rVV10 points of a first look at a cluster (first steps chosen on PET-MAD-S v1.6.0, corrected to them), in the DFT code, 2 runs (75 atoms): 21 to 24 s each on one H100.", "r²SCAN+rVV10 points of a first look at a cluster (first steps chosen on PET-OMat-S v1.0.0, corrected to them), in the DFT code, 2 runs (75 atoms): 22 to 30 s each on one H100.", "r²SCAN+rVV10 points that relax a cluster (first steps chosen on PET-MAD-S v1.6.0, corrected to them), in the DFT code (75 atoms): 22 s on one H100.", "r²SCAN+rVV10 points that relax a cluster, with the search for lower states (first steps chosen on PET-MAD-S v1.6.0, corrected to them), in the DFT code (75 atoms): 56 s on one H100.", "RPBE points that relax a cluster, with the search for lower states (first steps chosen on PET-MAD-S v1.6.0, corrected to them), in the DFT code (75 atoms): 50 s on one H100.", "PBEsol points that relax a cluster, with the search for lower states (first steps chosen on PET-MAD-S v1.6.0, corrected to them), in the DFT code (75 atoms): 47 s on one H100.", "r²SCAN+rVV10 single points of a cluster lifted off its slab, with the search for lower states, in the DFT code (3 atoms): 15 s on one H100."]}